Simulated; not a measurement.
{"material": "P4₂/mnm TiO₂(100) on R3c LiTaO₃(11-20)", "family": "junctions of semiconductors and insulators", "design": {"substrate": "LiTaO3", "film": "TiO2", "fit": 1}, "method": "One abrupt interface between two stoichiometric slabs in vacuum, at 0 K, with the film strained to the substrate. Indices are on the axes of each space group's standard setting. Each crystal was relaxed beforehand in r²SCAN+rVV10 in VASP. The learned potential PET-MAD ranked its faces and endings, and with D3 chose the arrangement, and but for magnetic metals and some other magnets set the film's thinning and inner displacements and each slab's far face, which DFT holds as they are. r²SCAN+rVV10 in our DFT code (PAW, 480 eV, dipole correction) relaxed up to 6 Å on each side of the interface, and the same atoms of each slab alone, for up to three pairs of endings. The values are those of the pair with the highest work of separation less the cost of its two cuts, which is the potential's less what the bare slabs gain in DFT. Band edges are those of the unstrained bulk crystals in HSE06, plus any spin–orbit shift from r²SCAN in VASP, lined up by the atoms' potentials in each slab's middle, and followed to the interface along any field there.", "check_against_measurements": {"summary": "The valence offsets were compared with published measurements on 103 pairs, whatever face was measured, and the conduction offsets on 40, many of them derived from measured gaps. They were 0.91 and 0.93 eV off (root mean square). Half of the valence offsets were within 0.38 eV, but 19 missed by over 1 eV, and the worst by 3.9 eV. Sorted afterwards, those with a face that is said to be made neutral by a partly filled plane, or with a warning of a field, did no better than predicting no change, and those with a gap of over 6 eV were about 1.2 eV off. The work and the dipole are unchecked. About a fifth of the library was added after this comparison: most of its magnets, ordered alloys and semimetals, every crystal of over 24 atoms, and those with Pr, Nd or a noble gas.", "properties": {"valence offset": {"bar": "missed, with a mean error in a change of 0.92 eV, against a bar of 0.35 and 1.76 for predicting no change", "least_change_taken_as_resolved": "0.95 eV"}, "conduction offset": {"bar": "missed, with a mean error in a change of 0.70 eV, against a bar of 0.35 and 1.42 for predicting no change", "least_change_taken_as_resolved": "0.95 eV"}}}, "known_limit": "Our DFT code often warns that a k-mesh, which is shifted off Γ, lacks the crystal's symmetry. For 107 bulk crystals with that warning, the HSE06 gaps were within 0.1 eV of VASP's. Its effect on the slabs is untested.", "warnings": ["Nothing tests how far the two crystals would react in time, or whether this interface could be grown. Other faces, endings or oxygen contents can give very different values."], "caution": "Some of these results are doubtful; see the notes after them.", "substrate": {"formula": "LiTaO3", "space_group": "R3c", "lattice_lengths_A": [5.113, 5.113, 13.757], "face": "(11-20)", "cells_in_the_ending": 1, "outer_planes_before_relaxing": "O, O at 0.7 Å, O at 1.0 Å, Li₂Ta₂ at 1.6 Å (the cut goes through a plane of O₃, and leaves it partly filled, with O)", "on_the_relaxed_bare_face": "each element's outermost atom lies at a depth of 0.0 Å for O, 1.1 Å for Ta and 1.4 Å for Li", "hse06_gap_eV": 5.24, "r2scan_rvv10_gap_without_spin_orbit_coupling_eV": 4.32, "spin_orbit_coupling_included": true, "bare_ionisation_energy_eV": 9.06, "bare_electron_affinity_eV": 3.82}, "film": {"formula": "TiO2", "space_group": "P4_2/mnm", "lattice_lengths_A": [4.587, 4.587, 2.957], "face": "(100)", "cells_in_the_ending": 1, "outer_planes_before_relaxing": "O, Ti at 0.9 Å, O at 1.8 Å, O at 2.3 Å", "on_the_relaxed_bare_face": "each element's outermost atom lies at a depth of 0.0 Å for O and 1.0 Å for Ti", "note": "The lattice lengths are the unstrained crystal's, and the bare levels the strained film's.", "hse06_gap_eV": 3.37, "r2scan_rvv10_gap_without_spin_orbit_coupling_eV": 2.21, "spin_orbit_coupling_included": false, "bare_ionisation_energy_eV": 8.38, "bare_electron_affinity_eV": 5.0}, "fit": "3 cells of TiO₂(100) on 1 of LiTaO₃(11-20), with [011] along [1-10-1], in 40.6 Å² and 152 atoms; the film is strained by +0.0% and −0.2% in the plane and +0.2% along its normal", "values": {"valence_offset_eV": 1.02, "conduction_offset_eV": -0.85, "work_of_separation_J_per_m2": 2.58, "shortest_distance_across_A": 1.86, "interface_dipole_eV": 0.33, "alignment": "straddling (type I), with the lower conduction edge in TiO₂ and the higher valence edge in TiO₂"}, "standard_errors": {"work_of_separation_J_per_m2": 0.01, "interface_dipole_eV": 0.35, "shortest_distance_across_A": 0.01}, "definitions": {"valence_offset_eV": "The film's valence edge less the substrate's.", "conduction_offset_eV": "The film's conduction edge less the substrate's.", "work_of_separation_J_per_m2": "The energy to part the interface into two relaxed slabs, with the film still strained.", "shortest_distance_across_A": "The shortest distance between an atom of the substrate and one of the film.", "interface_dipole_eV": "How far joining raises the film's levels against the substrate's, from where a common vacuum level puts them.", "standard_errors": "Rough allowances for tied endings, a field in a slab, charge in r²SCAN's bands or a semimetal's gap on the k-mesh. They aren't statistical, and leave out the method's own error."}, "search": ["the learned potential PET-MAD, with D3's dispersion, relaxed 32 placings of 2 pairs of endings, and has a work of separation of 2.61 J/m² for this one", "LiTaO₃ ends, before relaxing and in one cell of its face, in O, O at 0.7 Å, O at 1.0 Å, Li₂Ta₂ at 1.6 Å (the cut goes through a plane of O₃, and leaves it partly filled, with O)", "TiO₂ ends, before relaxing and in one cell of its face, in O, Ti at 0.9 Å, O at 1.8 Å, O at 2.3 Å"], "other_endings": ["in the same DFT with LiTaO₃ ending in O₂, O at 0.3 Å, Li₂Ta₂ at 1.0 Å, O₂ at 1.8 Å, which ranks 0.01 J/m² behind: valence offset +1.01 eV, conduction offset −0.86 eV, dipole +1.03 eV and work of separation 2.59 J/m², with a bare ionisation energy of 8.36 eV for LiTaO₃ and Ti–O nearest across (its joined cell's furthest atom, of Li, moved 0.29 Å)", "another pair of endings ties with the first, in this ranking or in the potential's alone, so its values could have come first"], "bonding": "shortest distance across 1.86 Å (Ti–O, the film's atom first); contacts within 1.17 times their covalent radii and 0.7 Å of both atoms' shortest: Ti–O 7.4 per nm² at 1.86–2.26 Å, O–Li 4.9 per nm² at 1.87–2.20 Å, O–Ta 4.9 per nm² at 1.95–2.07 Å", "structure": {"cell_A": [[5.454, 0.0, 0.0], [0.66, 7.446, 0.0], [0.0, 0.0, 51.84]], "symbols": "O O O Li Li Ta Ta O O O O O O Li Li Ta Ta O O O O O O Li Li Ta Ta O O O O O O Li Li Ta Ta O O O O O O Li Li Ta Ta O O O O O O Li Li Ta Ta O O O O O O Li Li Ta Ta O O O O O O Li Li Ta Ta O O O O Ti O O Ti O O Ti O O Ti O O Ti O O Ti O O Ti O O Ti O O Ti O O Ti O O Ti O O Ti O O Ti O O Ti O O Ti O O Ti O O Ti O O Ti O O Ti O O Ti O O Ti O O Ti O O Ti O O Ti O", "substrate_atoms": 80, "positions_from_the_learned_potential_A": [[1.73, 5.27, 6.51], [1.4, 1.2, 7.0], [5.03, 3.45, 7.22], [3.12, 3.71, 7.96], [2.7, 0.15, 7.92], [5.88, 5.21, 7.68], [5.38, 1.62, 7.88], [5.33, 7.13, 7.81], [3.4, 1.91, 8.81], [1.57, 4.67, 9.05], [4.3, 4.86, 9.36], [0.66, 1.93, 9.57], [2.74, 7.15, 9.81], [0.15, 0.05, 10.65], [5.76, 3.82, 10.43], [2.56, 1.63, 10.47], [2.89, 5.35, 10.47], [2.55, 3.41, 11.12], [1.03, 5.7, 11.41], [4.05, 1.0, 11.47], [1.31, 1.03, 12.04], [3.77, 5.7, 12.12], [5.24, 3.43, 12.39], [3.09, 3.74, 13.04], [2.76, 0.02, 13.04], [5.59, 5.35, 13.04], [5.26, 1.63, 13.04], [5.57, 7.15, 13.7], [3.44, 1.98, 13.95], [1.66, 4.75, 14.04], [4.39, 4.75, 14.61], [0.72, 1.98, 14.69], [2.84, 7.15, 14.95], [0.03, 0.02, 15.6], [0.36, 3.74, 15.6], [2.53, 1.63, 15.6], [2.86, 5.35, 15.6], [2.51, 3.43, 16.25], [1.05, 5.71, 16.51], [4.06, 1.03, 16.59], [1.33, 1.03, 17.16], [3.77, 5.71, 17.25], [5.24, 3.43, 17.5], [3.09, 3.74, 18.16], [2.76, 0.02, 18.16], [5.59, 5.35, 18.16], [5.26, 1.63, 18.16], [5.57, 7.15, 18.81], [3.44, 1.98, 19.07], [1.66, 4.75, 19.15], [4.39, 4.75, 19.72], [0.72, 1.98, 19.8], [2.84, 7.15, 20.06], [0.03, 0.02, 20.71], [0.36, 3.74, 20.71], [2.53, 1.63, 20.71], [2.86, 5.35, 20.71], [2.51, 3.43, 21.37], [1.05, 5.7, 21.61], [4.04, 1.03, 21.72], [1.32, 1.05, 22.26], [3.78, 5.71, 22.36], [5.22, 3.43, 22.6], [3.09, 3.65, 23.24], [2.79, 0.1, 23.22], [5.57, 5.36, 23.25], [5.27, 1.65, 23.31], [5.61, 7.14, 23.9], [3.46, 1.96, 24.22], [1.67, 4.7, 24.23], [4.45, 4.74, 24.82], [0.74, 2.0, 24.92], [2.91, 7.16, 25.05], [6.06, 7.44, 25.82], [0.41, 3.89, 25.93], [2.54, 1.61, 25.89], [2.85, 5.39, 25.66], [2.58, 3.41, 26.55], [4.05, 0.95, 26.79], [1.15, 5.8, 26.69], [2.13, 3.09, 45.33], [2.51, 1.58, 44.36], [0.7, 2.17, 43.57], [3.52, 2.22, 42.99], [3.6, 4.02, 42.12], [1.23, 0.75, 41.22], [2.35, 3.23, 40.71], [2.44, 1.53, 39.8], [0.89, 2.28, 38.9], [3.61, 2.28, 38.4], [3.57, 4.01, 37.5], [1.26, 0.78, 36.6], [2.39, 3.26, 36.11], [2.44, 1.53, 35.2], [0.89, 2.28, 34.3], [3.61, 2.28, 33.81], [3.57, 4.01, 32.91], [1.26, 0.77, 32.02], [2.4, 3.26, 31.5], [2.38, 1.47, 30.52], [0.84, 2.25, 29.75], [3.54, 2.25, 29.16], [3.68, 4.01, 28.43], [1.28, 0.85, 27.34], [3.73, 0.6, 45.33], [4.77, 6.54, 44.36], [2.96, 7.13, 43.57], [5.78, 7.19, 42.99], [5.2, 1.54, 42.12], [3.48, 5.71, 41.22], [3.95, 0.74, 40.71], [4.7, 6.49, 39.8], [3.15, 7.25, 38.9], [5.87, 7.25, 38.4], [5.16, 1.53, 37.5], [3.52, 5.74, 36.6], [3.99, 0.77, 36.11], [4.7, 6.49, 35.2], [3.15, 7.25, 34.3], [5.87, 7.25, 33.81], [5.16, 1.53, 32.91], [3.53, 5.74, 32.02], [3.99, 0.77, 31.48], [4.7, 6.53, 30.63], [3.12, 7.22, 29.7], [5.82, 7.2, 29.14], [5.19, 1.59, 28.22], [3.58, 5.7, 27.44], [0.53, 5.57, 45.33], [0.91, 4.06, 44.36], [4.56, 4.65, 43.57], [1.92, 4.71, 42.99], [2.0, 6.51, 42.12], [5.08, 3.23, 41.22], [0.75, 5.71, 40.71], [0.84, 4.01, 39.8], [4.74, 4.76, 38.9], [2.02, 4.77, 38.4], [1.97, 6.49, 37.5], [5.12, 3.26, 36.6], [0.79, 5.74, 36.11], [0.84, 4.01, 35.2], [4.74, 4.76, 34.3], [2.02, 4.77, 33.81], [1.97, 6.49, 32.91], [5.12, 3.26, 32.02], [0.81, 5.74, 31.49], [0.88, 3.99, 30.68], [4.7, 4.75, 29.77], [1.94, 4.72, 29.16], [1.83, 6.38, 28.32], [5.14, 3.29, 27.54]], "relaxed_positions_A": [[1.73, 5.27, 6.51], [1.4, 1.2, 7.0], [5.03, 3.45, 7.22], [3.12, 3.71, 7.96], [2.7, 0.15, 7.92], [5.88, 5.21, 7.68], [5.38, 1.62, 7.88], [5.33, 7.13, 7.81], [3.4, 1.91, 8.81], [1.57, 4.67, 9.05], [4.3, 4.86, 9.36], [0.66, 1.93, 9.57], [2.74, 7.15, 9.81], [0.15, 0.05, 10.65], [5.76, 3.82, 10.43], [2.56, 1.63, 10.47], [2.89, 5.35, 10.47], [2.55, 3.41, 11.12], [1.03, 5.7, 11.41], [4.05, 1.0, 11.47], [1.31, 1.03, 12.04], [3.77, 5.7, 12.12], [5.24, 3.43, 12.39], [3.09, 3.74, 13.04], [2.76, 0.02, 13.04], [5.59, 5.35, 13.04], [5.26, 1.63, 13.04], [5.57, 7.15, 13.7], [3.44, 1.98, 13.95], [1.66, 4.75, 14.04], [4.39, 4.75, 14.61], [0.72, 1.98, 14.69], [2.84, 7.15, 14.95], [0.03, 0.02, 15.6], [0.36, 3.74, 15.6], [2.53, 1.63, 15.6], [2.86, 5.35, 15.6], [2.51, 3.43, 16.25], [1.05, 5.71, 16.51], [4.06, 1.03, 16.59], [1.33, 1.03, 17.16], [3.77, 5.71, 17.25], [5.24, 3.43, 17.5], [3.09, 3.74, 18.16], [2.76, 0.02, 18.16], [5.59, 5.35, 18.16], [5.26, 1.63, 18.16], [5.57, 7.15, 18.81], [3.44, 1.98, 19.07], [1.66, 4.75, 19.15], [4.39, 4.75, 19.72], [0.72, 1.98, 19.8], [2.84, 7.15, 20.06], [0.03, 0.02, 20.71], [0.36, 3.74, 20.71], [2.53, 1.63, 20.71], [2.86, 5.35, 20.71], [2.51, 3.43, 21.37], [1.05, 5.7, 21.62], [4.04, 1.03, 21.73], [1.32, 1.05, 22.27], [3.78, 5.71, 22.36], [5.23, 3.42, 22.6], [3.08, 3.65, 23.25], [2.79, 0.1, 23.23], [5.56, 5.36, 23.25], [5.27, 1.65, 23.31], [5.61, 7.14, 23.91], [3.46, 1.97, 24.23], [1.66, 4.69, 24.24], [4.44, 4.74, 24.83], [0.74, 1.99, 24.93], [2.91, 7.15, 25.08], [6.06, 7.44, 25.82], [0.4, 3.88, 25.93], [2.53, 1.6, 25.9], [2.84, 5.38, 25.67], [2.59, 3.41, 26.56], [4.05, 0.96, 26.8], [1.15, 5.8, 26.71], [2.12, 3.09, 45.35], [2.5, 1.58, 44.37], [0.7, 2.17, 43.59], [3.52, 2.23, 43.0], [3.59, 4.03, 42.13], [1.22, 0.75, 41.23], [2.34, 3.23, 40.72], [2.43, 1.53, 39.81], [0.88, 2.28, 38.91], [3.61, 2.28, 38.42], [3.56, 4.01, 37.52], [1.25, 0.78, 36.61], [2.38, 3.26, 36.12], [2.43, 1.53, 35.22], [0.88, 2.28, 34.32], [3.61, 2.28, 33.82], [3.56, 4.01, 32.92], [1.26, 0.77, 32.03], [2.4, 3.26, 31.51], [2.38, 1.48, 30.55], [0.84, 2.26, 29.77], [3.53, 2.25, 29.18], [3.68, 4.01, 28.44], [1.27, 0.85, 27.36], [3.72, 0.6, 45.35], [4.76, 6.54, 44.37], [2.95, 7.13, 43.59], [5.77, 7.19, 43.0], [5.19, 1.54, 42.13], [3.48, 5.71, 41.23], [3.94, 0.74, 40.72], [4.69, 6.49, 39.81], [3.14, 7.25, 38.91], [5.87, 7.25, 38.42], [5.16, 1.53, 37.52], [3.51, 5.74, 36.61], [3.98, 0.78, 36.12], [4.69, 6.49, 35.22], [3.14, 7.25, 34.32], [5.87, 7.25, 33.82], [5.16, 1.53, 32.92], [3.52, 5.74, 32.03], [3.99, 0.78, 31.5], [4.69, 6.53, 30.64], [3.12, 7.22, 29.72], [5.82, 7.21, 29.16], [5.17, 1.58, 28.24], [3.57, 5.71, 27.46], [0.52, 5.57, 45.35], [0.9, 4.06, 44.37], [4.55, 4.65, 43.59], [1.92, 4.71, 43.0], [1.99, 6.51, 42.13], [5.08, 3.23, 41.23], [0.75, 5.71, 40.72], [0.83, 4.01, 39.81], [4.74, 4.77, 38.91], [2.01, 4.77, 38.42], [1.96, 6.49, 37.52], [5.11, 3.26, 36.61], [0.79, 5.74, 36.12], [0.83, 4.01, 35.22], [4.74, 4.77, 34.32], [2.01, 4.77, 33.82], [1.96, 6.49, 32.92], [5.12, 3.26, 32.04], [0.8, 5.75, 31.51], [0.88, 3.99, 30.68], [4.7, 4.75, 29.79], [1.94, 4.72, 29.18], [1.84, 6.4, 28.33], [5.14, 3.29, 27.55]], "largest_force_eV_per_A": 0.04}, "notes_on_the_results": {"warnings": ["LiTaO₃'s bare levels, and so the dipole, are those of its partly filled plane, and may be far from a real surface's. So may the line-up, where the crystals hardly bond.", "The joined cell has rearranged, moving an atom of O in LiTaO₃ by 2.7 Å, and another search could end elsewhere."]}, "run_times": ["structure search with the learned potential PET-MAD and D3 (152 atoms): 475 s on 16 vCPUs (AMD EPYC).", "r²SCAN+rVV10 potentials and edges of a bulk crystal in our DFT code, 2 runs (6 to 10 atoms): 4 to 17 s each on 16 vCPUs (AMD EPYC, Intel Xeon).", "HSE06 band edges of a bulk crystal in our DFT code, 2 runs (6 to 10 atoms): 6 to 10 s each on 16 vCPUs (AMD EPYC).", "r²SCAN+rVV10 relaxation of a slab in our DFT code, 5 runs (72 to 152 atoms): 69 to 241 s each on 16 vCPUs (Intel Xeon).", "r²SCAN+rVV10 single point of a slab in our DFT code, 5 runs (72 to 152 atoms): 36 to 191 s each on 16 vCPUs (AMD EPYC)."]}